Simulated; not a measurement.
{"series": "Adsorption of SiH2(NHtBu)2 on rutile TiO₂(110)", "what_changes": "how the surface is ended", "about": "These values are gathered from the members' own records, and the series may have further members that aren't given here. A pair of members is compared in the methods that have both. The methods disagree on it if two put it in opposite orders, each by more than any stated margin, and it's otherwise too close to tell if one is within that margin. Signs are counted likewise. A percentage is null where the mean size is within the margin. Agreement between methods doesn't show that they're right.", "quantities": [{"quantity": "adsorption energy, in eV", "methods_and_checks": ["Plane-wave PAW DFT, with one adsorbate in a periodic slab's cell. A learned potential proposed the poses, r²SCAN+rVV10 relaxed the best, and the other functionals took its lowest structure, which they relaxed again on metals and left as it was elsewhere, so another form may be lower in them. Each value is for the lowest structure found in which the adsorbate stays whole, counted from the clean slab and the free adsorbate, and is negative for binding. A member that reacted in every start, or in effect in its lowest structure, is missing. Reactions weren't searched for and no barrier was calculated, so a member with no remark on a lower product may be only metastable too. Members can also differ in their cell, as each one's coverage shows, and unlike surfaces in their slab's thickness and in how fully they're ended."], "members": [{"member": "bare rutile TiO₂(110)", "note": "0.7 per nm²; N bonded to the surface's Ti at 2.37 Å, hydrogen-bonded; the search also met a lower product of a reaction, at -2.64 eV in r²SCAN+rVV10; that product may have a partly filled band, so its energy may depend more than usual on the coverage; its class is unchecked against measurements; its own record has a doubt", "r²SCAN+rVV10": -2.03, "rev-vdW-DF2": -1.64, "RPBE-D3": -1.83, "HSE06-D3": -2.31, "ωB97M-V": -2.19}, {"member": "chlorinated rutile TiO₂(110), with 2.6 terminal Cl and 2.6 bridging Cl per nm²", "note": "0.4 per nm²; H bonded to the surface's Ti at 2.04 Å, with 1 Ti–Cl bond of the slab opened; the search also met a lower product of a reaction, at -3.25 eV in r²SCAN+rVV10; its class is unchecked against measurements", "r²SCAN+rVV10": -1.36, "rev-vdW-DF2": -1.18, "RPBE-D3": -1.27, "HSE06-D3": -1.59, "ωB97M-V": -1.46}, {"member": "fluorinated rutile TiO₂(110), with 5.2 terminal F and 5.2 bridging F per nm²", "note": "0.7 per nm²; no bond to the surface; counted from a metastable form of the clean slab; the search also met a lower product of a reaction, at -3.69 eV in r²SCAN+rVV10; that product may have a partly filled band, so its energy may depend more than usual on the coverage; its class is unchecked against measurements; its own record has a doubt", "r²SCAN+rVV10": -0.95, "rev-vdW-DF2": -0.93, "RPBE-D3": -1.02, "HSE06-D3": -0.74}], "agreement": {"margin": 0.05, "all methods": {"on_each_member's_sign": {"agree": 3, "disagree": 0}, "on_each_pair's_order": {"agree": 3, "disagree": 0}}, "rev-vdW-DF2 against r²SCAN+rVV10": {"on_each_member's_sign": {"agree": 3, "disagree": 0}, "on_each_pair's_order": {"agree": 3, "disagree": 0}, "mean_difference": 0.197, "mean_absolute_difference_as_percent_of_the_mean_size": 13.6, "mean_absolute_difference_in_changes_between_members_as_percent_of_their_mean_size": 34.3}, "RPBE-D3 against r²SCAN+rVV10": {"on_each_member's_sign": {"agree": 3, "disagree": 0}, "on_each_pair's_order": {"agree": 3, "disagree": 0}, "mean_difference": 0.0733, "mean_absolute_difference_as_percent_of_the_mean_size": 8.3, "mean_absolute_difference_in_changes_between_members_as_percent_of_their_mean_size": 25.0}, "HSE06-D3 against r²SCAN+rVV10": {"on_each_member's_sign": {"agree": 3, "disagree": 0}, "on_each_pair's_order": {"agree": 3, "disagree": 0}, "mean_difference": -0.1, "mean_absolute_difference_as_percent_of_the_mean_size": 16.6, "mean_absolute_difference_in_changes_between_members_as_percent_of_their_mean_size": 45.4}, "ωB97M-V against r²SCAN+rVV10": {"on_each_member's_sign": {"agree": 2, "disagree": 0}, "on_each_pair's_order": {"agree": 1, "disagree": 0}, "mean_difference": -0.13, "mean_absolute_difference_as_percent_of_the_mean_size": 7.7, "mean_absolute_difference_in_changes_between_members_as_percent_of_their_mean_size": 9.0}}}]}